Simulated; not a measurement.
{"material": "Im-3m Ta(100) on Cmce Ba₅Sb₄(100)", "family": "metals on semiconductors and insulators", "design": {"substrate": "Ba5Sb4", "film": "Ta", "fit": 1}, "method": "One abrupt interface between two stoichiometric slabs in vacuum, at 0 K, with the film strained to the substrate. Indices are on the axes of each space group's standard setting. Each crystal was relaxed beforehand in r²SCAN+rVV10 in VASP. The learned potential PET-MAD ranked its faces and endings, and with D3 chose the arrangement, and but for magnetic metals and some other magnets set the film's thinning and inner displacements and each slab's far face, which DFT holds as they are. r²SCAN+rVV10 in our DFT code (PAW, 480 eV, dipole correction) relaxed up to 6 Å on each side of the interface, and the same atoms of each slab alone, for up to three pairs of endings. The values are those of the pair with the highest work of separation less the cost of its two cuts, which is the potential's less what the bare slabs gain in DFT. Band edges are those of the unstrained bulk crystals in HSE06, plus any spin–orbit shift from r²SCAN in VASP, lined up by the atoms' potentials in each slab's middle, and followed to the interface along any field there.", "check_against_measurements": {"summary": "The barriers were compared with published measurements on 249 pairs, whatever face was measured and with a pair's two barriers related by its measured gap, and were 0.45 eV off for electrons and 0.53 for holes (root mean square), with the largest misses on wide gaps. Their differences between two substrates under one metal beat predicting none, though for electrons only narrowly without the gaps of over 5 eV, but those between two metals on one substrate didn't: they were 0.44 eV off against 0.38, though 70% of those measured at 0.2 eV or more had the right sign. The works were compared with those of 62 pairs, mostly from liquid drops on ceramics or glass and then raised by 28% (the median by which the solid metals' calculated surface energies exceed their liquids' measured surface tensions), and were 0.76 J/m² too high on average, most of all on nitrides, SiC and diamond, and their differences were worse than predicting none (1.04 against 0.54 J/m²). The dipole is unchecked. Where two metals' barriers were calculated to differ by 0.65 eV or more, the measured difference was typically a third of that, so a ranking of metals is the calculation's, and may not hold in real contacts. The 25 electron barriers that were calculated at 0.6 eV or less, with 1.5 eV or more for holes, were 0.5 eV too low on average. About a fifth of the library was added after this comparison: most of its magnets, ordered alloys and semimetals, every crystal of over 24 atoms, and those with Pr, Nd or a noble gas. Eleven electron barriers with those metals, seven of them Cr's, were then 0.77 eV off, or 0.43 without Cr on BN, which was 2.2 eV too low. Three more were stopped unfinished.", "properties": {"electron barrier": {"bar": "missed, with an error in a change of substrate of 0.63 eV, against a bar of 0.40 and 1.31 for predicting no change", "least_change_taken_as_resolved": "0.65 eV"}, "hole barrier": {"bar": "missed, with an error in a change of substrate of 0.80 eV, against a bar of 0.40 and 1.71 for predicting no change", "least_change_taken_as_resolved": "0.8 eV"}}, "failed": {"a barrier's change between two metals on one substrate": "an error of 0.44 eV, against a bar of 0.40 and 0.38 for predicting no change", "work of separation": "an error in a change of 1.04 J/m², against a bar of 0.45 and 0.54 for predicting no change"}}, "known_limit": "Against measurements of liquid metals on crystals with a gap, this method's works of separation did worse than predicting no change. They are those of ideal, clean faces, and can be many times the measured ones, above all on diamond, SiC and nitrides. Our DFT code often warns that a k-mesh, which is shifted off Γ, lacks the crystal's symmetry. For 107 bulk crystals with that warning, the HSE06 gaps were within 0.1 eV of VASP's. Its effect on the slabs is untested.", "warnings": ["Nothing tests how far the two crystals would react in time, or whether this interface could be grown. Other faces, endings or oxygen contents can give very different values."], "substrate": {"formula": "Ba5Sb4", "space_group": "Cmce", "lattice_lengths_A": [17.812, 9.064, 9.107], "face": "(100)", "cells_in_the_ending": 1, "outer_planes_before_relaxing": "Sb₂, Ba₄ at 0.9 Å", "on_the_relaxed_bare_face": "each element's outermost atom lies at a depth of 0.0 Å for Sb and 0.8 Å for Ba", "hse06_gap_eV": 0.71, "r2scan_rvv10_gap_without_spin_orbit_coupling_eV": 0.46, "spin_orbit_coupling_included": true, "bare_ionisation_energy_eV": 4.5, "bare_electron_affinity_eV": 3.79}, "film": {"formula": "Ta", "space_group": "Im-3m", "lattice_lengths_A": [3.294, 3.294, 3.294], "face": "(100)", "cells_in_the_ending": 1, "outer_planes_before_relaxing": "Ta, Ta at 1.6 Å", "note": "The lattice lengths are the unstrained crystal's, and the bare levels the strained film's.", "bare_work_function_eV": 4.24}, "fit": "8 cells of Ta(100) on 1 of Ba₅Sb₄(100), with [011] along [010], in 82.5 Å² and 110 atoms; the film is strained by −2.3% and −2.7% in the plane and +3.6% along its normal", "values": {"electron_barrier_eV": 0.22, "hole_barrier_eV": 0.49, "work_of_separation_J_per_m2": 2.0, "shortest_distance_across_A": 3.01, "interface_dipole_eV": 0.23}, "standard_errors": {}, "definitions": {"electron_barrier_eV": "The substrate's conduction edge less the Fermi level.", "hole_barrier_eV": "The Fermi level less the substrate's valence edge.", "work_of_separation_J_per_m2": "The energy to part the interface into two relaxed slabs, with the film still strained.", "shortest_distance_across_A": "The shortest distance between an atom of the substrate and one of the film.", "interface_dipole_eV": "How far joining raises the film's levels against the substrate's, from where a common vacuum level puts them."}, "search": ["the learned potential PET-MAD, with D3's dispersion, relaxed 32 placings, and has a work of separation of 1.90 J/m² for this one", "Ba₅Sb₄ ends, before relaxing and in one cell of its face, in Sb₂, Ba₄ at 0.9 Å"], "other_endings": [], "bonding": "shortest distance across 3.01 Å (Ta–Sb, the film's atom first); contacts within 1.17 times their covalent radii and 0.7 Å of both atoms' shortest: Ta–Sb 12.1 per nm² at 3.01–3.30 Å, Ta–Ba 9.7 per nm² at 3.60–3.61 Å", "structure": {"cell_A": [[9.064, 0.0, 0.0], [0.0, 9.107, 0.0], [0.0, 0.0, 50.4]], "symbols": "Sb Sb Ba Ba Ba Ba Ba Ba Sb Sb Sb Sb Ba Ba Ba Ba Sb Sb Sb Sb Ba Ba Ba Ba Ba Ba Sb Sb Sb Sb Ba Ba Ba Ba Sb Sb Sb Sb Ba Ba Ba Ba Ba Ba Sb Sb Sb Sb Ba Ba Ba Ba Sb Sb Ta Ta Ta Ta Ta Ta Ta Ta Ta Ta Ta Ta Ta Ta Ta Ta Ta Ta Ta Ta Ta Ta Ta Ta Ta Ta Ta Ta Ta Ta Ta Ta Ta Ta Ta Ta Ta Ta Ta Ta Ta Ta Ta Ta Ta Ta Ta Ta Ta Ta Ta Ta Ta Ta Ta Ta", "substrate_atoms": 54, "positions_from_the_learned_potential_A": [[4.53, 4.55, 6.87], [9.06, 9.11, 6.87], [2.86, 1.69, 7.76], [7.39, 2.87, 7.76], [6.2, 7.42, 7.76], [1.68, 6.25, 7.76], [4.53, 4.55, 10.36], [9.06, 9.11, 10.35], [5.55, 1.02, 10.26], [3.52, 8.08, 10.27], [8.05, 5.58, 10.26], [1.02, 3.53, 10.26], [6.07, 7.6, 12.9], [1.54, 6.06, 12.9], [2.99, 1.51, 12.9], [7.52, 3.04, 12.9], [4.53, 4.55, 13.84], [9.06, 0.0, 13.84], [0.0, 4.55, 15.67], [4.53, 0.0, 15.67], [7.52, 1.51, 16.6], [2.99, 3.04, 16.6], [1.54, 7.6, 16.6], [6.07, 6.06, 16.6], [0.0, 4.55, 19.21], [4.53, 0.0, 19.21], [1.02, 1.03, 19.21], [8.04, 8.08, 19.21], [3.51, 5.58, 19.21], [5.56, 3.52, 19.21], [1.54, 7.6, 21.81], [6.07, 6.06, 21.81], [7.52, 1.51, 21.81], [2.99, 3.04, 21.81], [9.06, 4.55, 22.74], [4.53, 0.0, 22.74], [4.53, 4.55, 24.57], [0.0, 0.0, 24.57], [2.99, 1.51, 25.51], [7.52, 3.04, 25.51], [6.07, 7.6, 25.51], [1.54, 6.06, 25.51], [4.54, 4.56, 27.97], [9.06, 9.1, 27.98], [5.58, 1.05, 28.15], [3.49, 8.06, 28.15], [8.02, 5.6, 28.15], [1.05, 3.5, 28.14], [6.13, 7.49, 30.55], [1.61, 6.16, 30.54], [2.93, 1.62, 30.55], [7.46, 2.93, 30.54], [4.54, 4.55, 31.89], [0.01, 9.1, 31.88], [4.54, 6.83, 43.53], [4.54, 4.55, 42.01], [4.55, 6.83, 40.31], [4.55, 4.55, 38.58], [4.54, 6.8, 36.89], [4.55, 4.55, 35.12], [4.49, 7.0, 33.57], [0.01, 6.83, 43.53], [0.01, 4.55, 42.01], [0.01, 6.83, 40.31], [0.02, 4.55, 38.58], [0.0, 6.86, 36.89], [0.01, 4.55, 35.34], [9.03, 6.66, 33.57], [2.28, 4.55, 43.53], [2.28, 2.27, 42.01], [2.28, 4.55, 40.31], [2.28, 2.28, 38.58], [2.31, 4.54, 36.89], [2.3, 2.26, 35.12], [2.09, 4.51, 33.57], [4.54, 2.28, 43.53], [4.54, 9.1, 42.01], [4.55, 2.28, 40.31], [4.55, 9.11, 38.58], [4.55, 2.31, 36.88], [4.54, 9.1, 35.34], [4.6, 2.1, 33.57], [6.81, 4.55, 43.53], [6.81, 2.27, 42.01], [6.81, 4.55, 40.31], [6.81, 2.28, 38.58], [6.78, 4.56, 36.89], [6.83, 2.3, 35.13], [7.0, 4.6, 33.57], [0.01, 2.28, 43.53], [0.01, 9.1, 42.01], [0.01, 2.28, 40.31], [0.02, 9.11, 38.58], [0.02, 2.24, 36.89], [0.02, 0.0, 35.12], [0.06, 2.45, 33.57], [2.28, 9.11, 43.53], [2.28, 6.83, 42.01], [2.28, 9.11, 40.31], [2.28, 6.83, 38.58], [2.25, 9.1, 36.89], [2.26, 6.81, 35.14], [2.46, 9.05, 33.57], [6.81, 9.11, 43.53], [6.81, 6.83, 42.01], [6.81, 9.11, 40.31], [6.81, 6.83, 38.58], [6.84, 0.01, 36.88], [6.79, 6.85, 35.12], [6.64, 0.05, 33.57]], "relaxed_positions_A": [[4.53, 4.55, 6.87], [9.06, 9.11, 6.87], [2.86, 1.69, 7.76], [7.39, 2.87, 7.76], [6.2, 7.42, 7.76], [1.68, 6.25, 7.76], [4.53, 4.55, 10.36], [9.06, 9.11, 10.35], [5.55, 1.02, 10.26], [3.52, 8.08, 10.27], [8.05, 5.58, 10.26], [1.02, 3.53, 10.26], [6.07, 7.6, 12.9], [1.54, 6.06, 12.9], [2.99, 1.51, 12.9], [7.52, 3.04, 12.9], [4.53, 4.55, 13.84], [9.06, 0.0, 13.84], [0.0, 4.55, 15.67], [4.53, 0.0, 15.67], [7.52, 1.51, 16.6], [2.99, 3.04, 16.6], [1.54, 7.6, 16.6], [6.07, 6.06, 16.6], [0.0, 4.55, 19.21], [4.53, 0.0, 19.21], [1.02, 1.03, 19.21], [8.04, 8.08, 19.21], [3.51, 5.58, 19.21], [5.56, 3.52, 19.21], [1.54, 7.6, 21.81], [6.07, 6.06, 21.81], [7.52, 1.51, 21.81], [2.99, 3.04, 21.81], [9.06, 4.55, 22.74], [4.53, 0.0, 22.74], [4.53, 4.55, 24.57], [0.0, 0.0, 24.57], [2.99, 1.51, 25.51], [7.52, 3.04, 25.51], [6.07, 7.6, 25.51], [1.54, 6.06, 25.51], [4.53, 4.55, 27.97], [9.07, 9.11, 27.97], [5.6, 1.07, 28.1], [3.47, 8.03, 28.1], [8.0, 5.63, 28.1], [1.07, 3.48, 28.1], [6.16, 7.48, 30.51], [1.63, 6.18, 30.51], [2.91, 1.63, 30.51], [7.45, 2.92, 30.51], [4.54, 4.55, 31.96], [0.0, 9.11, 31.96], [4.53, 6.83, 43.69], [4.53, 4.55, 42.17], [4.54, 6.83, 40.46], [4.54, 4.55, 38.74], [4.54, 6.79, 37.02], [4.54, 4.55, 35.26], [4.52, 7.02, 33.69], [-0.0, 6.83, 43.69], [0.0, 4.55, 42.17], [0.0, 6.83, 40.46], [0.01, 4.55, 38.74], [0.01, 6.87, 37.02], [0.01, 4.55, 35.5], [9.05, 6.64, 33.69], [2.27, 4.55, 43.69], [2.27, 2.27, 42.17], [2.27, 4.55, 40.46], [2.27, 2.28, 38.74], [2.31, 4.55, 37.02], [2.28, 2.27, 35.32], [2.08, 4.53, 33.69], [4.53, 2.28, 43.69], [4.53, 9.1, 42.17], [4.54, 2.28, 40.46], [4.54, 9.11, 38.74], [4.54, 2.31, 37.02], [4.54, 9.11, 35.5], [4.56, 2.08, 33.69], [6.8, 4.55, 43.69], [6.8, 2.27, 42.17], [6.8, 4.55, 40.46], [6.8, 2.28, 38.74], [6.77, 4.55, 37.02], [6.81, 2.28, 35.32], [7.0, 4.58, 33.69], [-0.0, 2.28, 43.69], [0.0, 9.1, 42.17], [0.0, 2.28, 40.46], [0.01, 9.11, 38.74], [0.01, 2.24, 37.02], [0.01, -0.0, 35.26], [0.03, 2.47, 33.69], [2.27, 9.11, 43.69], [2.27, 6.83, 42.17], [2.27, 9.11, 40.46], [2.27, 6.83, 38.74], [2.24, 9.11, 37.02], [2.26, 6.82, 35.32], [2.47, 9.08, 33.69], [6.8, 9.11, 43.69], [6.8, 6.83, 42.17], [6.8, 9.11, 40.46], [6.8, 6.83, 38.74], [6.84, -0.0, 37.02], [6.8, 6.84, 35.32], [6.61, 0.02, 33.69]], "largest_force_eV_per_A": 0.026}, "run_times": ["structure search with the learned potential PET-MAD and D3 (110 atoms): 165 s on 16 vCPUs (AMD EPYC).", "r²SCAN+rVV10 potentials and edges of a bulk crystal in our DFT code (18 atoms): 13 s on 16 vCPUs (AMD EPYC).", "HSE06 band edges of a bulk crystal in our DFT code (18 atoms): 25 s on 16 vCPUs (AMD EPYC).", "r²SCAN+rVV10 relaxation of a slab in our DFT code, 2 runs (54 to 110 atoms): 44 to 609 s each on 16 vCPUs (AMD EPYC).", "r²SCAN+rVV10 single point of a slab in our DFT code, 2 runs (54 to 110 atoms): 110 to 411 s each on 16 vCPUs (AMD EPYC).", "r²SCAN+rVV10 relaxation of a slab in our DFT code (56 atoms): 100 s on 16 vCPUs (AMD EPYC).", "r²SCAN+rVV10 single point of a slab in our DFT code (56 atoms): 183 s on 16 vCPUs (AMD EPYC)."]}